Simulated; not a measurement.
{"subject": "Diffusion of Ni along the Σ7 (321)[-111] symmetric tilt boundary of W (bcc)", "series": ["Solutes and the host's own atoms diffusing along the Σ7 (321)[-111] symmetric tilt boundary of W (bcc), in which the moving element changes", "Diffusion of Ni along grain boundaries of W (bcc), in which the boundary changes", "Diffusion of Ni along the Σ7 (321)[-111] symmetric tilt boundary of metals, in which the host changes"], "method": "Plane-wave PAW r²SCAN, at a cutoff of 480 eV, with no spin–orbit coupling, zero-point energy, tunnelling or entropy. The periodic cell has 150 sites and one defect, 9.4 Å from its images. Its size is fixed, as are the atoms at its second boundary, 13.0 Å away. The perfect crystal's cell has 128 sites, and meshes that are about as dense. A learned potential proposed the defect's forms and the hops between them, some of several atoms at once, within about 4.5 Å of the boundary. An optimiser of ours then relaxed on r²SCAN's forces the forms that might be lowest, and the forms and saddles of the lowest routes, aiming at 0.03 eV/Å, on 4 k-points and with a Gaussian smearing of 0.25 eV. It passed by those of the host's hops that the potential, corrected by the case's DFT results, put about 0.3 eV or more under their route's top. Each relaxed hop was traced from end to end, in steps that move no atom by more than about 1 Å, so a short one may have no points but its ends and its top. No frequencies were calculated. Each energy is a single point on 26 k-points, with a search for lower electronic states, extrapolated from a smearing of 0.15 eV. There the program solves a few k-points and interpolates to the rest, and the search's trials take a coarser mesh. The other methods are such single points on r²SCAN's deciding structures, on 26 k-points, scaled to their own volume of W: PBEsol (360 eV, lengths × 0.9952) and RPBE (360 eV, lengths × 1.0091). Lengths, charges and moments are r²SCAN's. A route is a chain of hops that carries Ni on without end, at least partly along the named direction, and its migration barrier is its highest point over that defect's lowest form. A guest and its vacancy or extra atom travel together, within about half the cell's width, so routes on which they part are left out. Each activation energy counts from the lowest state in its own cell, so where the boundary binds the mover it can have a higher one than the crystal and still carry more. An activation energy adds the cost of forming that defect from the lowest state of Ni in the same cell, with the host's atoms taken from or given to the perfect crystal.", "known_errors": "In random cases without a gap, a second search, twice as hard and on another potential, changed the easiest direction's value by 0.03 eV on average (2% of the mean value), and by over 0.1 eV in 4 of 32, and the other direction's by 0.02 eV on average (1% of the mean value), and by over 0.1 eV in 3 of 32. In tests, mostly of metals' grain boundaries, a new search in a cell of about twice the area changed the easiest direction's value by 0.15 eV on average (8% of the mean value), and by over 0.1 eV in 7 of 12, and the other direction's by 0.13 eV on average (6% of the mean value), and by over 0.1 eV in 3 of 11. One ordered boundary or interface at 0 K isn't a real one, which is more disordered and has many routes.", "lab_check": "This sort missed its lab check, of activation energies in metals. Differences between guests in one metal were off by 0.41 eV, or 148% of their measured size. Differences between metals' self-diffusion were off by 0.50 eV, or 54% of their measured size. Most guests' measurements are of the triple product, which includes segregation, and were compared with the route's top over the guest in the perfect crystal. The median of three of our higher-energy boundaries stood for a polycrystal. Each was taken in its easiest direction, though a real polycrystal needs the harder ones too.", "clean_boundary": {"method": "r²SCAN", "crystal": "bcc", "sigma": 7, "disorientation_deg": 38.21, "energy_J_m2": 2.531, "excess_volume_A": 0.29, "work_of_separation_J_m2": 5.1, "roomiest_hole_radius_A": 2.1, "roomiest_hole_radius_in_the_bulk_A": 1.77, "repeat_in_coincidence_cells": 1, "found_by": "A search of 3,081 trials on interatomic potentials, ranked by the learned PET-MAD, varied the grains' slide, the boundary's number of atoms and its repeat, at the crystal's composition. r²SCAN relaxed the lowest candidates, and this is the lowest of those that ended soundly, or the simplest that ties with it."}, "in_the_perfect_crystal": [{"defect": "Ni on a site", "searched": {"PET-MAD": {"starts": 5, "forms": 1}, "r²SCAN": {"forms": 1}}, "forms": [{"form": "A", "Ni": {"neighbours_A": {"W": [2.73, 2.73, 2.74, 2.74, 2.74, 2.74, 2.74, 2.74, 3.13, 3.13, 3.13, 3.13, 3.13, 3.13]}, "next_atom_beyond_those_A": 4.47, "Voronoi_volume_A3": 15.7, "from_the_nearest_W_site_A": 0.0, "Bader_charge_e": -0.32, "moment_muB": 0.0}, "over_the_lowest_form_eV": {"r²SCAN": 0.0}}], "lowest_form_over_the_lowest_state_of_Ni_here_eV": {"r²SCAN": 0.0, "PBEsol": 0.0, "RPBE": 0.0}}, {"defect": "Ni in place of W, with one W vacancy", "searched": {"PET-MAD": {"starts": 25, "forms": 5, "paths": 15}, "r²SCAN": {"forms": 2, "paths": 2}}, "forms": [{"form": "A", "Ni": {"neighbours_A": {"W": [2.72, 2.72, 2.72, 2.73, 2.73, 2.73, 2.77, 3.08, 3.08, 3.08, 3.16, 3.16, 3.16]}, "next_atom_beyond_those_A": 4.41, "Voronoi_volume_A3": 17.1, "from_the_nearest_W_site_A": 0.04, "Bader_charge_e": -0.33, "moment_muB": 0.0}, "emptiest_W_site_before_it_was_emptied": {"neighbours_A": {"W": [2.74, 2.74, 2.74, 2.74, 2.74, 2.74, 2.74, 2.74, 3.17, 3.17, 3.17, 3.17, 3.17, 3.17]}, "next_atom_beyond_those_A": 4.48, "Voronoi_volume_A3": 15.9}, "nearest_atom_to_that_site_now_A": 2.68, "Ni_to_that_A": 2.7, "over_the_lowest_form_eV": {"r²SCAN": 0.0}}, {"form": "B", "Ni": {"neighbours_A": {"W": [2.67, 2.67, 2.68, 2.68, 2.77, 2.77, 2.78, 2.78, 3.11, 3.12, 3.13, 3.14, 3.22]}, "next_atom_beyond_those_A": 4.39, "Voronoi_volume_A3": 15.8, "from_the_nearest_W_site_A": 0.07, "Bader_charge_e": -0.43, "moment_muB": 0.0}, "emptiest_W_site_before_it_was_emptied": {"neighbours_A": {"W": [2.74, 2.74, 2.74, 2.74, 2.74, 2.74, 2.74, 2.74, 3.17, 3.17, 3.17, 3.17, 3.17, 3.17]}, "next_atom_beyond_those_A": 4.48, "Voronoi_volume_A3": 15.9}, "nearest_atom_to_that_site_now_A": 2.7, "Ni_to_that_A": 3.1, "over_the_lowest_form_eV": {"r²SCAN": 0.36}}], "lowest_form_over_the_lowest_state_of_Ni_here_eV": {"r²SCAN": 3.32, "PBEsol": 3.19, "RPBE": 2.97}, "main_hops": [{"hop": 1, "between_forms": ["A", "A"], "atoms_that_move_A": [["Ni", 2.66]], "Ni_at_the_top": {"neighbours_A": {"W": [2.62, 2.62, 2.63, 2.63, 2.63, 2.63]}, "next_atom_beyond_those_A": 3.39, "Voronoi_volume_A3": 18.9, "Bader_charge_e": -0.23, "moment_muB": 0.72}, "top_over_its_two_ends_eV": {"r²SCAN": [0.78, 0.78]}, "top_over_the_lowest_form_eV": {"r²SCAN": 0.78}}, {"hop": 2, "between_forms": ["A", "B"], "atoms_that_move_A": [["W", 2.64]], "W_at_the_top": {"neighbours_A": {"Ni": [2.59], "W": [2.61, 2.61, 2.73, 2.73, 2.75]}, "next_atom_beyond_those_A": 3.12, "Voronoi_volume_A3": 19.2, "Bader_charge_e": 0.17, "moment_muB": 0.0}, "top_over_its_two_ends_eV": {"r²SCAN": [1.75, 1.39]}, "top_over_the_lowest_form_eV": {"r²SCAN": 1.75}}], "lowest_route_in_any_direction": {"hops_in_a_repeat": 5, "repeat_A": 2.74, "highest_hop": 2, "migration_barrier_eV": {"r²SCAN": 1.75, "PBEsol": 1.58, "RPBE": 1.56}}}, {"defect": "Ni as an interstitial, or on a site beside an interstitial W atom", "searched": {"PET-MAD": {"starts": 34, "forms": 1, "paths": 42}, "r²SCAN": {"forms": 1, "paths": 2}}, "forms": [{"form": "A", "Ni": {"neighbours_A": {"W": [2.16, 2.16, 2.16, 2.16]}, "next_atom_beyond_those_A": 2.83, "Voronoi_volume_A3": 12.1, "from_the_nearest_W_site_A": 1.77, "Bader_charge_e": -0.89, "moment_muB": 0.0}, "over_the_lowest_form_eV": {"r²SCAN": 0.0}}], "lowest_form_over_the_lowest_state_of_Ni_here_eV": {"r²SCAN": 5.7, "PBEsol": 5.69, "RPBE": 5.55}, "main_hops": [{"hop": 1, "between_forms": ["A", "A"], "atoms_that_move_A": [["Ni", 1.12]], "Ni_at_the_top": {"neighbours_A": {"W": [2.09, 2.16, 2.16, 2.44, 2.46]}, "next_atom_beyond_those_A": 2.97, "Voronoi_volume_A3": 12.5, "Bader_charge_e": -0.82, "moment_muB": 0.0}, "top_over_its_two_ends_eV": {"r²SCAN": [0.11, 0.11]}, "top_over_the_lowest_form_eV": {"r²SCAN": 0.11}}], "lowest_route_in_any_direction": {"hops_in_a_repeat": 4, "repeat_A": 3.17, "highest_hop": 1, "migration_barrier_eV": {"r²SCAN": 0.11, "PBEsol": 0.1, "RPBE": 0.09}}}], "at_the_boundary": [{"defect": "Ni on a site", "searched": {"PET-MAD": {"starts": 26, "forms": 10}, "r²SCAN": {"forms": 2}}, "forms": [{"form": "A", "Ni": {"height_A": 0.65, "neighbours_A": {"W": [2.49, 2.54, 2.59, 2.72, 2.72, 2.73, 2.74, 2.87, 2.99, 3.0, 3.1, 3.15]}, "next_atom_beyond_those_A": 3.93, "Voronoi_volume_A3": 15.1, "from_the_nearest_W_site_A": 0.08, "Bader_charge_e": -0.54, "moment_muB": 0.0}, "over_the_lowest_form_eV": {"r²SCAN": 0.0}}], "lowest_form_over_the_lowest_state_of_Ni_here_eV": {"r²SCAN": 0.0, "PBEsol": 0.0, "RPBE": 0.0}}, {"defect": "Ni in place of W, with one W vacancy", "not_calculated": "The learned potential put this defect's forms, and any routes that it found, over 1 eV above another's."}, {"defect": "Ni as an interstitial, or on a site beside an interstitial W atom", "searched": {"PET-MAD": {"starts": 224, "forms": 54, "paths": 499}, "r²SCAN": {"forms": 9, "paths": 7, "further_tops_looked_at": 3}}, "forms": [{"form": "A", "Ni": {"height_A": 0.57, "neighbours_A": {"W": [2.24, 2.39, 2.39, 2.47, 2.61, 2.67, 2.68]}, "next_atom_beyond_those_A": 2.92, "Voronoi_volume_A3": 13.8, "from_the_nearest_W_site_A": 1.81, "Bader_charge_e": -0.77, "moment_muB": 0.0}, "over_the_lowest_form_eV": {"r²SCAN": 0.0}}, {"form": "B", "Ni": {"height_A": 1.74, "neighbours_A": {"W": [2.35, 2.37, 2.4, 2.62, 2.68, 2.73, 2.74, 2.79, 2.85]}, "next_atom_beyond_those_A": 3.01, "Voronoi_volume_A3": 13.6, "from_the_nearest_W_site_A": 0.63, "Bader_charge_e": -0.65, "moment_muB": 0.0}, "W_atom_farthest_off_a_site": {"height_A": 0.83, "neighbours_A": {"Ni": [2.35], "W": [2.48, 2.5, 2.52, 2.6, 2.66, 2.89, 2.96]}, "next_atom_beyond_those_A": 3.13, "Voronoi_volume_A3": 15.1, "from_the_nearest_W_site_A": 1.78}, "Ni_to_that_A": 2.35, "host_atoms_well_off_their_sites": 1, "over_the_lowest_form_eV": {"r²SCAN": 1.57}}, {"form": "C", "Ni": {"height_A": 0.85, "neighbours_A": {"W": [2.44, 2.44, 2.58, 2.65, 2.7, 2.74, 2.91, 2.94, 2.95, 3.01]}, "next_atom_beyond_those_A": 3.21, "Voronoi_volume_A3": 15.1, "from_the_nearest_W_site_A": 0.48, "Bader_charge_e": -0.53, "moment_muB": 0.0}, "W_atom_farthest_off_a_site": {"height_A": 0.5, "neighbours_A": {"W": [2.38, 2.41, 2.67, 2.67, 2.78, 2.93], "Ni": [2.44]}, "next_atom_beyond_those_A": 3.25, "Voronoi_volume_A3": 16.0, "from_the_nearest_W_site_A": 1.81}, "Ni_to_that_A": 2.44, "host_atoms_well_off_their_sites": 1, "over_the_lowest_form_eV": {"r²SCAN": 2.62}}, {"form": "D", "Ni": {"height_A": 0.84, "neighbours_A": {"W": [2.44, 2.44, 2.46, 2.47, 2.63, 2.82, 2.89, 3.02, 3.09]}, "next_atom_beyond_those_A": 3.45, "Voronoi_volume_A3": 16.1, "from_the_nearest_W_site_A": 1.71, "Bader_charge_e": -0.58, "moment_muB": 0.0}, "W_atom_farthest_off_a_site": {"height_A": 0.56, "neighbours_A": {"W": [2.37, 2.47, 2.5, 2.68, 2.7, 2.72, 2.79], "Ni": [2.89]}, "next_atom_beyond_those_A": 3.03, "Voronoi_volume_A3": 15.0, "from_the_nearest_W_site_A": 1.8}, "Ni_to_that_A": 2.89, "host_atoms_well_off_their_sites": 1, "over_the_lowest_form_eV": {"r²SCAN": 3.27}}], "lowest_form_over_the_lowest_state_of_Ni_here_eV": {"r²SCAN": 0.33, "PBEsol": 0.35, "RPBE": 0.37}, "main_hops": [{"hop": 1, "between_forms": ["A", "A"], "atoms_that_move_A": [["Ni", 2.74]], "Ni_at_the_top": {"height_A": 0.5, "neighbours_A": {"W": [2.23, 2.27, 2.48, 2.54, 2.61, 2.65]}, "next_atom_beyond_those_A": 2.86, "Voronoi_volume_A3": 14.2, "Bader_charge_e": -0.72, "moment_muB": 0.0}, "top_over_its_two_ends_eV": {"r²SCAN": [0.46, 0.46]}, "top_over_the_lowest_form_eV": {"r²SCAN": 0.46}}, {"hop": 2, "between_forms": ["C", "B"], "atoms_that_move_A": [["W", 1.82], ["Ni", 1.78], ["W", 1.69]], "Ni_at_the_top": {"height_A": 1.41, "neighbours_A": {"W": [2.25, 2.32, 2.32]}, "next_atom_beyond_those_A": 2.59, "Voronoi_volume_A3": 13.4, "Bader_charge_e": -0.69, "moment_muB": 0.0}, "top_over_its_two_ends_eV": {"r²SCAN": [1.3, 2.34]}, "top_over_the_lowest_form_eV": {"r²SCAN": 3.91}}, {"hop": 3, "between_forms": ["D", "A"], "atoms_that_move_A": [["W", 2.57], ["W", 2.23]], "W_at_the_top": {"height_A": 1.8, "neighbours_A": {"W": [2.44, 2.56, 2.56, 2.67, 2.85, 2.95, 2.97, 3.02], "Ni": [2.56]}, "next_atom_beyond_those_A": 3.41, "Voronoi_volume_A3": 16.5, "Bader_charge_e": 0.02, "moment_muB": 0.0}, "top_over_its_two_ends_eV": {"r²SCAN": [0.67, 3.94]}, "top_over_the_lowest_form_eV": {"r²SCAN": 3.94}}], "lowest_route_along_[-111]": {"hops_in_a_repeat": 1, "repeat_A": {"[-111]": 2.74, "[1-45]": 0.0}, "highest_hop": 1, "migration_barrier_eV": {"r²SCAN": 0.46, "PBEsol": 0.45, "RPBE": 0.4}}, "lowest_route_along_[1-45]": {"hops_in_a_repeat": 7, "repeat_A": {"[-111]": 1.83, "[1-45]": 6.85}, "highest_hop": 3, "migration_barrier_eV": {"r²SCAN": 3.94, "PBEsol": 3.83, "RPBE": 3.66}}}], "result": {"in the perfect crystal": {"carried_in_r²SCAN_by": "Ni in place of W, with one W vacancy", "activation_energy_eV": {"r²SCAN": 5.07, "PBEsol": 4.77, "RPBE": 4.53}}, "along [-111]": {"carried_in_r²SCAN_by": "Ni as an interstitial, or on a site beside an interstitial W atom", "activation_energy_eV": {"r²SCAN": 0.79, "PBEsol": 0.8, "RPBE": 0.77}}, "along [1-45]": {"carried_in_r²SCAN_by": "Ni as an interstitial, or on a site beside an interstitial W atom", "activation_energy_eV": {"r²SCAN": 4.27, "PBEsol": 4.18, "RPBE": 4.04}}, "segregation_energy_eV_negative_if_bound": {"r²SCAN": -1.43, "PBEsol": -1.36, "RPBE": -1.23}, "easiest_top_over_the_lowest_state_in_the_perfect_crystal_eV": {"r²SCAN": -0.64, "PBEsol": -0.56, "RPBE": -0.46}, "easiest_direction_less_the_perfect_crystal_eV": {"r²SCAN": -4.28, "PBEsol": -3.97, "RPBE": -3.76}, "agreement": "The methods agree on the sign. In r²SCAN, PBEsol and RPBE the activation energy is lower along the boundary. They span 0.52 eV, or 12% of the largest.", "with_the_segregation_energy_counted": {"about": "That difference plus the segregation energy is the change in the activation energy of the flux of Ni, while it's dilute and in equilibrium with the perfect crystal. A strongly bound one soon fills its sites, and then gains less.", "easiest_direction_less_the_perfect_crystal_eV": {"r²SCAN": -5.71, "PBEsol": -5.33, "RPBE": -4.99}, "agreement": "The methods agree on the sign. In r²SCAN, PBEsol and RPBE that flux has a lower activation energy along the boundary. They span 0.72 eV, or 13% of the largest."}, "log10_rates": {"about": "The common logarithm of (kT/h) exp(−E/kT), per second, with that activation energy as E. The prefactor is assumed, and entropies and correlation are left out, so it may be off by a few powers of ten.", "at_100_C": {"easiest direction": {"r²SCAN": 2.2, "PBEsol": 2.1, "RPBE": 2.5, "spread": 0.4}, "perfect crystal": {"r²SCAN": -55.6, "PBEsol": -51.5, "RPBE": -48.3, "spread": 7.3}}, "at_400_C": {"easiest direction": {"r²SCAN": 7.2, "PBEsol": 7.2, "RPBE": 7.4, "spread": 0.2}, "perfect crystal": {"r²SCAN": -24.8, "PBEsol": -22.6, "RPBE": -20.8, "spread": 4.0}}}}, "structures": {"of": "Ni as an interstitial, or on a site beside an interstitial W atom, at the boundary, relaxed in r²SCAN", "cell_A": [[7.3185, 6.8458, 0.0], [-6.4037, 6.8458, 0.0], [0.0, 0.0, 25.9923]], "boundary_at_z_A": 13.0, "symbols": "W W W W W W W W W W W W W W W W W W W W W W W W W W W W W W W W W W W W W W W W W W W W W W W W W W W W W W W W W W W W W W W W W W W W W W W W W W W W W W W W W W W W W W W W W W W W W W W W W W W W W W W W W W W W W W W W W W W W W W W W W W W W W W W W W W W W W W W W W W W W W W W W W W W W W W Ni", "lowest_form_A": [[-3.21, 8.04, 0.61], [-1.44, 10.57, 1.1], [-2.21, 8.12, 24.26], [-2.31, 12.56, 25.34], [0.45, 1.2, 0.61], [2.22, 3.72, 1.1], [1.45, 1.27, 24.26], [1.35, 5.72, 25.34], [-0.47, 8.04, 0.61], [1.3, 10.57, 1.1], [0.53, 8.12, 24.26], [0.43, 12.56, 25.34], [2.28, 8.04, 0.61], [4.05, 10.57, 1.1], [3.28, 8.12, 24.26], [3.18, 12.56, 25.34], [5.02, 8.04, 0.61], [6.79, 10.57, 1.1], [6.02, 8.12, 24.26], [5.92, 12.56, 25.34], [-2.31, 12.94, 2.14], [-2.3, 8.58, 3.0], [-3.23, 11.0, 3.76], [-4.14, 13.45, 4.66], [-1.38, 9.06, 5.49], [-2.3, 11.49, 6.31], [-2.29, 7.1, 7.17], [-3.2, 9.54, 8.02], [-4.12, 11.98, 8.83], [-1.34, 7.6, 9.71], [-2.27, 9.99, 10.52], [-3.12, 8.03, 12.34], [-2.28, 12.5, 13.65], [-4.13, 9.95, 14.18], [-3.22, 7.57, 15.19], [-3.22, 11.96, 16.07], [-2.31, 9.52, 16.9], [-1.37, 7.07, 17.71], [-4.11, 11.48, 18.56], [-3.2, 9.04, 19.38], [-3.19, 13.44, 20.22], [-2.28, 11.0, 21.1], [-1.34, 8.57, 21.87], [-4.11, 12.94, 22.75], [-3.22, 10.54, 23.72], [1.34, 6.09, 2.14], [1.36, 1.74, 3.01], [0.43, 4.15, 3.76], [-0.48, 6.6, 4.66], [2.27, 2.21, 5.5], [1.36, 4.65, 6.32], [1.37, 0.26, 7.17], [0.46, 2.71, 8.05], [-0.45, 5.12, 8.84], [2.31, 0.76, 9.71], [1.42, 3.16, 10.68], [0.43, 5.59, 11.26], [0.54, 1.16, 12.34], [1.39, 5.64, 13.62], [-0.44, 3.12, 14.13], [0.45, 0.74, 15.16], [0.45, 5.1, 16.03], [1.36, 2.68, 16.81], [2.29, 0.23, 17.7], [-0.45, 4.63, 18.54], [0.46, 2.2, 19.36], [0.47, 6.59, 20.22], [1.38, 4.15, 21.1], [2.31, 1.72, 21.87], [-0.45, 6.09, 22.75], [0.44, 3.7, 23.72], [0.43, 12.94, 2.14], [0.44, 8.58, 3.01], [-0.48, 11.0, 3.76], [-1.39, 13.45, 4.65], [1.36, 9.06, 5.49], [0.45, 11.49, 6.31], [0.46, 7.1, 7.18], [-0.44, 9.54, 8.02], [-1.37, 11.98, 8.8], [1.41, 7.59, 9.71], [0.59, 9.99, 10.56], [-0.46, 12.52, 11.18], [-0.37, 8.0, 12.33], [0.46, 12.48, 13.61], [-1.45, 9.92, 14.51], [-0.47, 7.56, 15.2], [-0.46, 11.95, 16.06], [0.48, 9.52, 16.85], [1.38, 7.09, 17.7], [-1.36, 11.48, 18.56], [-0.44, 9.04, 19.37], [-0.45, 13.44, 20.22], [0.47, 11.0, 21.1], [1.4, 8.57, 21.86], [-1.37, 12.94, 22.75], [-0.47, 10.54, 23.72], [3.18, 12.94, 2.14], [3.19, 8.58, 3.0], [2.26, 11.0, 3.76], [1.35, 13.45, 4.65], [4.11, 9.06, 5.5], [3.2, 11.49, 6.31], [3.2, 7.1, 7.18], [2.31, 9.54, 8.03], [1.38, 11.98, 8.81], [4.14, 7.61, 9.72], [3.27, 10.01, 10.69], [2.26, 12.46, 11.23], [2.37, 7.98, 12.33], [3.2, 12.5, 13.6], [1.36, 9.96, 14.13], [2.28, 7.6, 15.17], [2.28, 11.94, 16.02], [3.2, 9.53, 16.79], [4.13, 7.09, 17.69], [1.38, 11.48, 18.54], [2.31, 9.05, 19.36], [2.3, 13.43, 20.22], [3.21, 11.0, 21.09], [4.15, 8.57, 21.86], [1.38, 12.94, 22.75], [2.27, 10.54, 23.72], [5.92, 12.94, 2.14], [5.93, 8.59, 3.01], [5.01, 11.0, 3.77], [4.1, 13.44, 4.66], [6.84, 9.06, 5.5], [5.94, 11.49, 6.32], [5.95, 7.11, 7.17], [5.04, 9.55, 8.06], [4.12, 11.97, 8.84], [6.89, 7.64, 9.7], [6.0, 10.02, 10.7], [4.99, 12.46, 11.26], [5.11, 8.0, 12.35], [5.95, 12.49, 13.61], [4.12, 9.97, 14.12], [5.02, 7.6, 15.16], [5.02, 11.94, 16.02], [5.94, 9.54, 16.79], [6.87, 7.09, 17.69], [4.12, 11.47, 18.54], [5.04, 9.05, 19.35], [5.04, 13.43, 20.22], [5.96, 11.0, 21.09], [6.89, 8.57, 21.86], [4.12, 12.94, 22.74], [5.02, 10.54, 23.72], [-3.21, 12.41, 11.26], [-0.93, 10.54, 12.43]], "top_of_the_easiest_route_A": [[-3.21, 8.04, 0.61], [-1.44, 10.57, 1.1], [-2.21, 8.12, 24.26], [-2.31, 12.56, 25.34], [0.45, 1.2, 0.61], [2.22, 3.72, 1.1], [1.45, 1.27, 24.26], [1.35, 5.72, 25.34], [-0.47, 8.04, 0.61], [1.3, 10.57, 1.1], [0.53, 8.12, 24.26], [0.43, 12.56, 25.34], [2.28, 8.04, 0.61], [4.05, 10.57, 1.1], [3.28, 8.12, 24.26], [3.18, 12.56, 25.34], [5.02, 8.04, 0.61], [6.79, 10.57, 1.1], [6.02, 8.12, 24.26], [5.92, 12.56, 25.34], [-2.33, 12.93, 2.14], [-2.33, 8.57, 3.0], [-3.26, 10.99, 3.76], [-4.17, 13.43, 4.65], [-1.44, 9.03, 5.48], [-2.35, 11.47, 6.31], [-2.35, 7.07, 7.18], [-3.27, 9.52, 8.06], [-4.18, 11.94, 8.84], [-1.43, 7.56, 9.7], [-2.32, 9.98, 10.65], [-3.21, 7.98, 12.33], [-2.28, 12.54, 13.64], [-4.04, 9.99, 14.11], [-3.15, 7.62, 15.16], [-3.16, 11.97, 16.05], [-2.24, 9.56, 16.81], [-1.31, 7.11, 17.69], [-4.07, 11.5, 18.54], [-3.15, 9.07, 19.36], [-3.16, 13.45, 20.22], [-2.25, 11.01, 21.1], [-1.33, 8.58, 21.87], [-4.1, 12.94, 22.75], [-3.21, 10.55, 23.72], [1.33, 6.08, 2.14], [1.34, 1.73, 3.01], [0.4, 4.14, 3.76], [-0.52, 6.58, 4.65], [2.23, 2.19, 5.5], [1.31, 4.62, 6.32], [1.32, 0.24, 7.18], [0.4, 2.68, 8.07], [-0.52, 5.09, 8.85], [2.23, 0.73, 9.72], [1.35, 3.14, 10.7], [0.35, 5.57, 11.26], [0.45, 1.13, 12.34], [1.38, 5.68, 13.61], [-0.37, 3.15, 14.11], [0.52, 0.8, 15.18], [0.5, 5.13, 16.03], [1.43, 2.72, 16.8], [2.35, 0.27, 17.7], [-0.4, 4.66, 18.54], [0.51, 2.22, 19.36], [0.5, 6.6, 20.22], [1.41, 4.16, 21.1], [2.33, 1.74, 21.86], [-0.43, 6.1, 22.74], [0.45, 3.7, 23.72], [0.41, 12.93, 2.14], [0.42, 8.57, 3.0], [-0.51, 10.99, 3.75], [-1.43, 13.43, 4.66], [1.32, 9.04, 5.48], [0.4, 11.47, 6.29], [0.4, 7.06, 7.16], [-0.53, 9.51, 7.96], [-1.44, 11.95, 8.81], [1.34, 7.54, 9.68], [0.4, 9.94, 10.31], [-0.56, 12.42, 11.24], [-0.49, 7.97, 12.3], [0.45, 12.58, 13.67], [-1.31, 10.01, 14.2], [-0.4, 7.63, 15.16], [-0.42, 11.98, 16.07], [0.51, 9.55, 16.86], [1.43, 7.1, 17.71], [-1.32, 11.5, 18.56], [-0.41, 9.06, 19.37], [-0.41, 13.45, 20.22], [0.5, 11.01, 21.1], [1.42, 8.58, 21.87], [-1.35, 12.94, 22.75], [-0.46, 10.55, 23.72], [3.16, 12.93, 2.14], [3.17, 8.57, 3.01], [2.24, 10.99, 3.76], [1.32, 13.43, 4.66], [4.07, 9.04, 5.49], [3.15, 11.47, 6.31], [3.15, 7.08, 7.17], [2.26, 9.51, 7.99], [1.31, 11.96, 8.8], [4.07, 7.58, 9.72], [3.16, 9.97, 10.65], [2.17, 12.39, 11.26], [2.24, 8.02, 12.35], [3.2, 12.52, 13.63], [1.58, 9.98, 14.46], [2.37, 7.59, 15.22], [2.34, 12.0, 16.08], [3.29, 9.55, 16.87], [4.18, 7.11, 17.72], [1.43, 11.5, 18.56], [2.34, 9.07, 19.38], [2.33, 13.46, 20.22], [3.24, 11.01, 21.1], [4.17, 8.58, 21.87], [1.4, 12.94, 22.75], [2.28, 10.55, 23.72], [5.9, 12.93, 2.14], [5.91, 8.57, 3.01], [4.98, 10.99, 3.76], [4.06, 13.43, 4.66], [6.8, 9.04, 5.51], [5.89, 11.47, 6.32], [5.89, 7.08, 7.18], [4.98, 9.52, 8.06], [4.05, 11.94, 8.84], [6.81, 7.58, 9.73], [5.91, 9.98, 10.7], [4.92, 12.4, 11.26], [5.01, 7.98, 12.34], [5.95, 12.52, 13.61], [4.23, 9.99, 14.16], [5.09, 7.63, 15.19], [5.08, 11.98, 16.04], [6.01, 9.57, 16.81], [6.92, 7.12, 17.7], [4.18, 11.5, 18.55], [5.09, 9.07, 19.37], [5.08, 13.45, 20.22], [5.99, 11.01, 21.1], [6.91, 8.59, 21.87], [4.14, 12.94, 22.75], [5.03, 10.55, 23.72], [-3.3, 12.42, 11.27], [0.53, 10.4, 12.49]]}, "run_times": ["search for forms and paths on the learned potential PET-MAD, 17 runs (127 to 151 atoms): 2 to 1,121 s each on 8 vCPUs (AMD EPYC, Intel Xeon).", "search for forms and paths on the learned potential PET-MAD, 2 runs (149 to 151 atoms): 2,334 to 3,212 s each on 16 vCPUs (AMD EPYC).", "r²SCAN relaxations of forms, paths and saddles in the DFT code, 23 runs (127 to 151 atoms): 307 to 2,300 s each on 16 vCPUs (AMD EPYC).", "r²SCAN single point, with a search for lower electronic states, in the DFT code, 11 runs (127 to 151 atoms): 23 to 39 s each on one H200.", "PBEsol stresses of the perfect crystal, for its lattice, in the DFT code (1 atoms): 4 s on 16 vCPUs (AMD EPYC).", "PBEsol single point, with a search for lower electronic states, in the DFT code, 9 runs (127 to 151 atoms): 16 to 26 s each on one H200.", "RPBE stresses of the perfect crystal, for its lattice, in the DFT code (1 atoms): 5 s on 16 vCPUs (AMD EPYC).", "RPBE single point, with a search for lower electronic states, in the DFT code, 9 runs (127 to 151 atoms): 15 to 28 s each on one H200.", "r²SCAN relaxations of forms, paths and saddles in the DFT code, in which at least one calculation stopped for want of memory, 3 runs: 1,567 to 2,017 s each on 16 vCPUs (AMD EPYC).", "r²SCAN relaxations of forms, paths and saddles in the DFT code, 3 runs (151 atoms): 1,353 to 1,807 s each on 32 vCPUs (AMD EPYC).", "r²SCAN single point, with a search for lower electronic states, in the DFT code, 4 runs (127 to 151 atoms): 33 to 43 s each on one H100.", "RPBE single point, with a search for lower electronic states, in the DFT code (151 atoms): 26 s on one H100.", "r²SCAN single point, with a search for lower electronic states, in the DFT code, 2 runs (128 to 150 atoms): 315 to 847 s each on 16 vCPUs (AMD EPYC).", "PBEsol single point, with a search for lower electronic states, in the DFT code, 2 runs (128 to 150 atoms): 95 to 450 s each on 16 vCPUs (AMD EPYC).", "RPBE single point, with a search for lower electronic states, in the DFT code, 2 runs (128 to 150 atoms): 134 to 396 s each on 16 vCPUs (AMD EPYC).", "r²SCAN relaxations of forms, paths and saddles in the DFT code, in which at least one calculation stopped for want of memory, 8 runs: 299 to 790 s each on 8 vCPUs (AMD EPYC).", "PBEsol single point, with a search for lower electronic states, in the DFT code (128 atoms): 23 s on one H100."]}